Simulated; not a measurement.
{"material": "I4₁md NbAs(001) on I222 Ag₂BaSnSe₄(001)", "family": "metals on semiconductors and insulators", "design": {"substrate": "Ag2BaSnSe4", "film": "NbAs", "fit": 1}, "method": "One abrupt interface between two stoichiometric slabs in vacuum, at 0 K, with the film strained to the substrate. The bulk runs that line the slabs up are on that build too, but HSE06's edges are from an earlier one, and keep the places that they have there against the middle of r²SCAN+rVV10's gap. Indices are on the axes of each space group's standard setting. Each crystal was relaxed beforehand in r²SCAN+rVV10 in VASP. The learned potential PET-MAD ranked its faces and endings, and with D3 chose the arrangement, and but for magnetic metals and some other magnets set the film's thinning and inner displacements and each slab's far face, which DFT holds as they are. On earlier builds of our DFT code (PAW, 480 eV, dipole correction), r²SCAN+rVV10 first relaxed up to 6 Å on each side of the interface, and the same atoms of each slab alone, for up to three pairs of endings. The reported pair is the one that then had the highest work of separation less the cost of its two cuts, which is the potential's less what the bare slabs gain in DFT. The (001) of NbAs is cut with its metal outermost. Wherever its bare slab's outer plane isn't yet wholly of As, the method starts that slab again with its outer bilayer slid and turned over, so that each Nb lies over an atom of As in the next bilayer, and each As over one of Nb. The film is then joined to the substrate again. PET-MAD, with D3, tries 48 placings of the two relaxed slabs as rigid bodies, and r²SCAN+rVV10 relaxes the best. That cell ends 0.14 J/m² above the first, so the first is reported. In the reported joined cell, NbAs's outer plane is still wholly of Nb. The other bare slab is the search's own, and may not be its lowest. Band edges are those of the unstrained bulk crystals in HSE06, plus any spin–orbit shift, lined up by the atoms' potentials in each slab's middle, and followed to the interface along any field there. The spin–orbit shifts of Ag₂BaSnSe₄ are from r²SCAN in VASP.", "check_against_measurements": {"summary": "The barriers were compared with published measurements on 249 pairs, whatever face was measured and with a pair's two barriers related by its measured gap, and were 0.45 eV off for electrons and 0.53 for holes (root mean square), with the largest misses on wide gaps. Their differences between two substrates under one metal beat predicting none, though for electrons only narrowly without the gaps of over 5 eV, but those between two metals on one substrate didn't: they were 0.44 eV off against 0.38, though 70% of those measured at 0.2 eV or more had the right sign. The works were compared with those of 62 pairs, mostly from liquid drops on ceramics or glass and then raised by 28% (the median by which the solid metals' calculated surface energies exceed their liquids' measured surface tensions), and were 0.76 J/m² too high on average, most of all on nitrides, SiC and diamond, and their differences were worse than predicting none (1.04 against 0.54 J/m²). The dipole is unchecked. Where two metals' barriers were calculated to differ by 0.65 eV or more, the measured difference was typically a third of that, so a ranking of metals is the calculation's, and may not hold in real contacts. The 25 electron barriers that were calculated at 0.6 eV or less, with 1.5 eV or more for holes, were 0.5 eV too low on average. About a fifth of the library was added after this comparison: most of its magnets, ordered alloys and semimetals, every crystal of over 24 atoms, and those with Pr, Nd or a noble gas. Eleven electron barriers with those metals, seven of them Cr's, were then 0.77 eV off, or 0.43 without Cr on BN, which was 2.2 eV too low. Three more were stopped unfinished.", "properties": {"electron barrier": {"bar": "missed, with an error in a change of substrate of 0.63 eV, against a bar of 0.40 and 1.31 for predicting no change", "least_change_taken_as_resolved": "0.65 eV"}, "hole barrier": {"bar": "missed, with an error in a change of substrate of 0.80 eV, against a bar of 0.40 and 1.71 for predicting no change", "least_change_taken_as_resolved": "0.8 eV"}}, "failed": {"a barrier's change between two metals on one substrate": "an error of 0.44 eV, against a bar of 0.40 and 0.38 for predicting no change", "work of separation": "an error in a change of 1.04 J/m², against a bar of 0.45 and 0.54 for predicting no change"}}, "known_limit": "Against measurements of liquid metals on crystals with a gap, this method's works of separation did worse than predicting no change. They are those of ideal, clean faces, and can be many times the measured ones, above all on diamond, SiC and nitrides.", "warnings": ["Nothing tests how far the two crystals would react in time, or whether this interface could be grown. Other faces, endings or oxygen contents can give very different values."], "caution": "Some of these results are doubtful; see the notes after them.", "substrate": {"formula": "Ag2BaSnSe4", "space_group": "I222", "lattice_lengths_A": [7.139, 7.479, 8.349], "face": "(001)", "cells_in_the_ending": 1, "outer_planes_before_relaxing": "AgSe₂, BaSn at 1.5 Å, AgSe₂ at 3.0 Å", "on_the_relaxed_bare_face": "each element's outermost atom lies at a depth of 0.0 Å for Se, 0.2 Å for Ag, 1.3 Å for Sn and 1.6 Å for Ba", "hse06_gap_eV": 0.87, "r2scan_rvv10_gap_without_spin_orbit_coupling_eV": 0.39, "spin_orbit_coupling_included": true, "bare_ionisation_energy_eV": 4.87, "bare_electron_affinity_eV": 4.0}, "film": {"formula": "NbAs", "space_group": "I4_1md", "lattice_lengths_A": [3.454, 3.454, 11.718], "face": "(001)", "cells_in_the_ending": 1, "outer_planes_before_relaxing": "Nb, As at 1.0 Å, Nb at 2.9 Å", "on_the_relaxed_bare_face": "each element's outermost atom lies at a depth of 0.0 Å for As and 1.0 Å for Nb", "note": "The lattice lengths are the unstrained crystal's, and the bare levels the strained film's.", "bare_work_function_eV": 4.47}, "fit": "9 cells of NbAs(001) on 2 of Ag₂BaSnSe₄(001), with [100] along [110], in 106.8 Å² and 168 atoms; the film is strained by +2.1% and −2.5% in the plane and +0.5% along its normal", "values": {"electron_barrier_eV": null, "hole_barrier_eV": null, "work_of_separation_J_per_m2": 0.48, "shortest_distance_across_A": null, "interface_dipole_eV": null}, "standard_errors": {}, "definitions": {"electron_barrier_eV": "The substrate's conduction edge less the Fermi level.", "hole_barrier_eV": "The Fermi level less the substrate's valence edge.", "work_of_separation_J_per_m2": "The energy to part the interface into two relaxed slabs, with the film still strained.", "shortest_distance_across_A": "The shortest distance between an atom of the substrate and one of the film.", "interface_dipole_eV": "How far joining raises the film's levels against the substrate's, from where a common vacuum level puts them."}, "search": ["the learned potential PET-MAD, with D3's dispersion, relaxed 32 placings, and has a work of separation of 2.41 J/m² for this one, against its own bare slabs", "Ag₂BaSnSe₄ ends, before relaxing and in one cell of its face, in AgSe₂, BaSn at 1.5 Å, AgSe₂ at 3.0 Å", "NbAs ends, before relaxing and in one cell of its face, in Nb, As at 1.0 Å, Nb at 2.9 Å"], "other_endings": [], "bonding": null, "structure": {"cell_A": [[7.139, 7.479, 0.0], [-7.139, 7.479, 0.0], [0.0, 0.0, 50.4]], "symbols": "Ag Se Se Ba Sn Se Se Ag Ag Se Se Ba Sn Se Se Ag Ag Se Se Ba Sn Se Se Ag Ag Se Se Ba Sn Se Se Ag Ag Se Se Ba Sn Se Se Ag Ag Se Se Ba Sn Se Se Ag Ag Se Se Ba Sn Se Se Ag Ag Se Se Ba Sn Se Se Ag Ag Se Se Ba Sn Se Se Ag Ag Se Se Ba Sn Se Se Ag Ag Se Se Ba Sn Se Se Ag Ag Se Se Ba Sn Se Se Ag As Nb As Nb As Nb As Nb As Nb As Nb As Nb As Nb As Nb As Nb As Nb As Nb As Nb As Nb As Nb As Nb As Nb As Nb As Nb As Nb As Nb As Nb As Nb As Nb As Nb As Nb As Nb As Nb As Nb As Nb As Nb As Nb As Nb As Nb As Nb As Nb", "substrate_atoms": 96, "positions_from_the_learned_potential_A": [[-0.01, 0.02, 7.68], [-2.0, 8.98, 7.53], [1.98, 6.0, 7.53], [-0.0, 3.74, 9.14], [-3.58, 7.49, 8.85], [4.99, 6.0, 10.4], [-5.0, 8.97, 10.41], [0.0, 0.0, 10.6], [3.57, 3.75, 11.64], [1.46, 5.24, 11.73], [-1.46, 9.72, 11.74], [-3.57, 7.48, 13.17], [0.0, 3.74, 13.17], [1.46, 2.26, 14.62], [-1.46, 12.7, 14.62], [3.57, 3.74, 14.66], [0.0, 0.0, 15.85], [-2.1, 8.96, 15.89], [2.1, 6.0, 15.89], [0.0, 3.74, 17.34], [-3.57, 7.48, 17.34], [5.03, 6.0, 18.8], [-5.03, 8.96, 18.8], [0.0, 0.0, 18.83], [3.57, 3.74, 20.03], [1.46, 5.22, 20.06], [-1.46, 9.74, 20.06], [-3.57, 7.48, 21.52], [0.0, 3.74, 21.52], [1.46, 2.26, 22.97], [-1.46, 12.7, 22.97], [3.57, 3.74, 23.01], [7.14, 7.48, 24.2], [-2.1, 8.96, 24.24], [2.1, 6.0, 24.24], [0.0, 3.74, 25.69], [-3.57, 7.48, 25.69], [5.07, 6.06, 27.17], [-5.06, 9.04, 27.06], [0.1, 7.42, 27.24], [3.53, 3.81, 28.2], [1.22, 4.92, 28.44], [-1.38, 10.13, 28.75], [-3.38, 7.67, 29.47], [0.35, 3.93, 30.71], [1.47, 1.55, 31.09], [6.14, 6.49, 31.07], [-2.87, 11.03, 30.95], [-0.01, 7.49, 7.68], [5.14, 8.98, 7.53], [-5.15, 6.0, 7.53], [-0.0, 11.22, 9.14], [3.56, 7.49, 8.85], [-2.15, 6.0, 10.4], [2.14, 8.97, 10.41], [0.0, 7.48, 10.6], [-3.57, 3.75, 11.64], [1.46, 12.72, 11.73], [-1.46, 2.24, 11.74], [3.57, 7.48, 13.17], [0.0, 11.22, 13.17], [1.46, 9.74, 14.62], [-1.46, 5.22, 14.62], [3.57, 11.22, 14.66], [0.0, 7.48, 15.85], [5.03, 8.96, 15.89], [-5.03, 6.0, 15.89], [0.0, 11.22, 17.34], [3.57, 7.48, 17.34], [-2.1, 6.0, 18.8], [2.1, 8.96, 18.8], [0.0, 7.48, 18.83], [3.57, 11.22, 20.03], [1.46, 12.7, 20.06], [-1.46, 2.26, 20.06], [3.57, 7.48, 21.52], [0.0, 11.22, 21.52], [1.46, 9.74, 22.97], [-1.46, 5.22, 22.97], [3.57, 11.22, 23.01], [0.0, 7.48, 24.2], [5.03, 8.96, 24.24], [-5.03, 6.0, 24.24], [0.0, 11.22, 25.69], [3.57, 7.48, 25.69], [-2.03, 5.96, 27.12], [2.14, 8.98, 27.22], [-6.96, 7.32, 27.29], [-3.45, 3.83, 28.7], [1.54, 12.7, 28.52], [-2.03, 2.39, 30.33], [3.26, 7.11, 29.73], [0.16, 11.59, 30.49], [0.34, 7.81, 31.43], [-2.42, 5.57, 31.53], [2.6, 10.37, 31.21], [-3.36, 4.1, 42.87], [1.4, 11.58, 41.93], [-4.55, 5.34, 39.94], [2.59, 10.33, 38.96], [1.36, 11.59, 37.02], [-3.38, 4.08, 36.14], [-2.11, 5.32, 34.36], [-2.23, 3.06, 33.02], [-0.98, 6.59, 42.87], [-3.36, 6.6, 41.93], [-2.17, 7.83, 39.94], [-2.17, 5.34, 38.96], [-3.39, 6.6, 37.03], [-0.98, 6.59, 36.19], [0.2, 7.83, 34.34], [0.07, 5.49, 33.06], [1.4, 9.09, 42.87], [-0.98, 9.09, 41.93], [0.21, 10.33, 39.94], [0.21, 7.83, 38.96], [-0.99, 9.11, 37.02], [1.43, 9.1, 36.12], [2.63, 10.32, 34.18], [2.43, 7.91, 33.23], [-0.98, 1.61, 42.87], [3.78, 9.09, 41.93], [-2.17, 2.85, 39.94], [4.97, 7.83, 38.96], [3.82, 9.05, 37.01], [-0.98, 1.6, 35.95], [0.17, 2.86, 33.99], [0.23, 0.32, 33.08], [1.4, 4.1, 42.87], [-0.98, 4.1, 41.93], [0.21, 5.34, 39.94], [0.21, 2.85, 38.96], [-0.96, 4.06, 37.02], [1.39, 4.1, 35.95], [2.55, 5.36, 33.95], [2.61, 2.84, 33.13], [3.78, 6.59, 42.87], [1.4, 6.6, 41.93], [2.59, 7.83, 39.94], [2.59, 5.34, 38.96], [1.45, 6.57, 37.02], [3.78, 6.59, 35.94], [4.93, 7.9, 33.92], [4.98, 5.32, 33.13], [-5.74, 6.59, 42.87], [6.16, 6.6, 41.93], [0.21, 0.36, 39.94], [0.21, 12.82, 38.96], [6.15, 6.58, 36.96], [-5.74, 6.59, 35.98], [-4.5, 7.81, 34.01], [-4.4, 5.28, 33.29], [-3.36, 9.09, 42.87], [1.4, 1.61, 41.93], [2.59, 2.85, 39.94], [-4.55, 7.83, 38.96], [1.4, 1.61, 36.97], [-3.35, 9.08, 35.98], [-2.11, 10.26, 33.97], [-2.02, 7.67, 33.19], [-0.98, 11.58, 42.87], [3.78, 4.1, 41.93], [4.97, 5.34, 39.94], [-2.17, 10.33, 38.96], [3.77, 4.1, 36.96], [-0.99, 11.56, 35.96], [0.25, 12.77, 34.0], [0.33, 10.15, 33.07]], "relaxed_positions_A": [[-0.01, 0.02, 7.68], [-2.0, 8.98, 7.53], [1.98, 6.0, 7.53], [-0.0, 3.74, 9.14], [-3.58, 7.49, 8.85], [4.99, 6.0, 10.4], [-5.0, 8.97, 10.41], [0.0, 0.0, 10.6], [3.57, 3.75, 11.64], [1.46, 5.24, 11.73], [-1.46, 9.72, 11.74], [-3.57, 7.48, 13.17], [0.0, 3.74, 13.17], [1.46, 2.26, 14.62], [-1.46, 12.7, 14.62], [3.57, 3.74, 14.66], [0.0, 0.0, 15.85], [-2.1, 8.96, 15.89], [2.1, 6.0, 15.89], [0.0, 3.74, 17.34], [-3.57, 7.48, 17.34], [5.03, 6.0, 18.8], [-5.03, 8.96, 18.8], [0.0, 0.0, 18.83], [3.57, 3.74, 20.03], [1.46, 5.22, 20.06], [-1.46, 9.74, 20.06], [-3.57, 7.48, 21.52], [0.0, 3.74, 21.52], [1.46, 2.26, 22.97], [-1.46, 12.7, 22.97], [3.57, 3.74, 23.01], [7.14, 7.48, 24.2], [-2.1, 8.96, 24.24], [2.1, 6.0, 24.24], [0.0, 3.74, 25.69], [-3.57, 7.48, 25.69], [5.1, 6.08, 27.15], [-5.04, 9.03, 27.06], [0.08, 7.48, 27.27], [3.58, 3.79, 28.17], [1.29, 4.94, 28.39], [-1.32, 10.12, 28.66], [-3.3, 7.68, 29.5], [0.48, 3.91, 30.67], [1.5, 1.52, 31.03], [6.13, 6.54, 31.02], [-2.83, 11.0, 30.9], [-0.01, 7.49, 7.68], [5.14, 8.98, 7.53], [-5.15, 6.0, 7.53], [-0.0, 11.22, 9.14], [3.56, 7.49, 8.85], [-2.15, 6.0, 10.4], [2.14, 8.97, 10.41], [0.0, 7.48, 10.6], [-3.57, 3.75, 11.64], [1.46, 12.72, 11.73], [-1.46, 2.24, 11.74], [3.57, 7.48, 13.17], [0.0, 11.22, 13.17], [1.46, 9.74, 14.62], [-1.46, 5.22, 14.62], [3.57, 11.22, 14.66], [0.0, 7.48, 15.85], [5.03, 8.96, 15.89], [-5.03, 6.0, 15.89], [0.0, 11.22, 17.34], [3.57, 7.48, 17.34], [-2.1, 6.0, 18.8], [2.1, 8.96, 18.8], [0.0, 7.48, 18.83], [3.57, 11.22, 20.03], [1.46, 12.7, 20.06], [-1.46, 2.26, 20.06], [3.57, 7.48, 21.52], [0.0, 11.22, 21.52], [1.46, 9.74, 22.97], [-1.46, 5.22, 22.97], [3.57, 11.22, 23.01], [0.0, 7.48, 24.2], [5.03, 8.96, 24.24], [-5.03, 6.0, 24.24], [0.0, 11.22, 25.69], [3.57, 7.48, 25.69], [-2.01, 5.98, 27.08], [2.15, 8.99, 27.18], [-6.92, 7.28, 27.31], [-3.35, 4.0, 28.91], [1.56, 12.67, 28.53], [-1.91, 2.41, 30.31], [3.27, 7.13, 29.72], [0.1, 11.65, 30.52], [0.28, 7.84, 31.39], [-2.36, 5.51, 31.52], [2.56, 10.34, 31.21], [-3.38, 4.11, 42.89], [1.39, 11.59, 41.95], [-4.56, 5.35, 39.96], [2.58, 10.33, 38.97], [1.35, 11.59, 37.03], [-3.39, 4.09, 36.15], [-2.12, 5.32, 34.34], [-2.29, 3.04, 32.96], [-1.0, 6.6, 42.89], [-3.37, 6.6, 41.95], [-2.18, 7.84, 39.96], [-2.18, 5.35, 38.97], [-3.41, 6.61, 37.04], [-0.99, 6.6, 36.19], [0.18, 7.83, 34.32], [0.05, 5.52, 33.01], [1.38, 9.09, 42.89], [-0.99, 9.09, 41.95], [0.2, 10.33, 39.96], [0.2, 7.84, 38.97], [-1.01, 9.12, 37.04], [1.42, 9.09, 36.12], [2.6, 10.33, 34.19], [2.43, 7.94, 33.21], [-1.0, 1.61, 42.89], [3.77, 9.09, 41.95], [-2.18, 2.85, 39.96], [4.96, 7.84, 38.97], [3.81, 9.06, 37.02], [-0.99, 1.61, 35.93], [0.15, 2.87, 33.94], [0.23, 0.32, 33.04], [1.38, 4.11, 42.89], [-0.99, 4.11, 41.95], [0.2, 5.35, 39.96], [0.2, 2.85, 38.97], [-0.96, 4.06, 37.03], [1.38, 4.11, 35.93], [2.55, 5.39, 33.91], [2.6, 2.85, 33.07], [3.76, 6.6, 42.89], [1.39, 6.6, 41.95], [2.58, 7.84, 39.96], [2.58, 5.35, 38.97], [1.44, 6.57, 37.03], [3.77, 6.6, 35.93], [4.92, 7.89, 33.9], [4.96, 5.32, 33.07], [-5.76, 6.6, 42.89], [6.14, 6.6, 41.95], [0.2, 0.36, 39.96], [0.2, 12.82, 38.97], [6.14, 6.59, 36.96], [-5.75, 6.58, 35.98], [-4.52, 7.81, 33.99], [-4.43, 5.28, 33.26], [-3.38, 9.09, 42.89], [1.39, 1.61, 41.95], [2.58, 2.85, 39.96], [-4.56, 7.84, 38.97], [1.38, 1.62, 36.97], [-3.36, 9.08, 35.97], [-2.15, 10.28, 33.96], [-2.06, 7.68, 33.18], [-1.0, 11.58, 42.89], [3.77, 4.11, 41.95], [4.96, 5.35, 39.96], [-2.18, 10.33, 38.97], [3.76, 4.1, 36.96], [-1.0, 11.57, 35.96], [0.23, 12.78, 33.98], [0.31, 10.17, 33.05]], "largest_force_eV_per_A": 0.048}, "notes_on_the_results": {"warnings": ["The joined cell has rearranged, moving an atom of Se in Ag₂BaSnSe₄ by 2.2 Å, and another search could end elsewhere.", "The crystals have begun to react or mix, and the values include that. These atoms have lost at least half of their shortest bonds to their own crystal, and are bonded to the other: 3 Se of Ag₂BaSnSe₄ (from Ag to Nb), 2 Ag of Ag₂BaSnSe₄ (from Se to Nb) and 1 Se of Ag₂BaSnSe₄ (from Sn to Nb).", "Alone, the slab of NbAs has rearranged, moving an atom of Nb by 2.1 Å. Its bare levels are that slab's, and the work is measured against it.", "The new slab is one more start, and not a search of the face's reconstructions, and the second joined cell is one more placing. A lower joined cell would have a higher work, and could have another line-up and dipole. The comparison with measurements had each search's own bare slabs and joined cell, so it doesn't test a work that is found this way.", "The two joined cells are within 0.15 J/m² of each other, so either may form."], "why_null": "Values of electron_barrier_eV, hole_barrier_eV, shortest_distance_across_A, interface_dipole_eV and bonding that aren't known to be sound are left out."}, "run_times": ["structure search with the learned potential PET-MAD and D3 (168 atoms): 387 s on 16 vCPUs (AMD EPYC).", "r²SCAN+rVV10 potentials and edges of a bulk crystal in our DFT code (8 atoms): 8 s on 16 vCPUs (AMD EPYC).", "HSE06 band edges of a bulk crystal in our DFT code (8 atoms): 16 s on 16 vCPUs (AMD EPYC).", "r²SCAN+rVV10 relaxation of a slab in our DFT code, 3 runs (72 to 168 atoms): 94 to 786 s each on 16 vCPUs (AMD EPYC, Intel Xeon).", "r²SCAN+rVV10 single point of a slab in our DFT code (168 atoms): 456 s on 60 vCPUs (AMD EPYC).", "r²SCAN+rVV10 single point of a slab in our DFT code, 2 runs (72 to 96 atoms): 90 to 305 s each on 16 vCPUs (AMD EPYC, Intel Xeon).", "r²SCAN+rVV10 single point of a slab in our DFT code, 2 runs (168 atoms): 319 to 382 s each on 32 vCPUs (AMD EPYC, Intel Xeon).", "r²SCAN+rVV10 single point of a slab in our DFT code, 3 runs (72 to 96 atoms): 71 to 158 s each on 16 vCPUs (AMD EPYC, Intel Xeon).", "potentials and band edges of a bulk crystal in our DFT code, in r²SCAN+rVV10 (8 atoms): 5 s on 16 vCPUs (AMD EPYC).", "r²SCAN+rVV10 relaxation of a slab in our DFT code (72 atoms): 144 s on 8 vCPUs (AMD EPYC).", "search of a film's placings with the learned potential PET-MAD and D3 (168 atoms): 60 s on 16 vCPUs (Intel Xeon).", "r²SCAN+rVV10 relaxation of a slab in our DFT code (168 atoms): 713 s on 16 vCPUs (Intel Xeon).", "HSE06 band edges of Ag₂BaSnSe₄, at listed points and over the zone, in our DFT code (8 atoms): 20 s on 16 vCPUs (AMD EPYC)."]}